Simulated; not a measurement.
{"formula": "HfNi6Ga", "space_group": "P4/mmm", "property": "Bader charges", "method": {"name": "r²SCAN, with Bader's analysis of the density", "program": "our DFT code", "known_error": "In our tests on over 100 crystals, our DFT code's and VASP's mean charges of an element differed by 0.01 e in the median, and by about 0.3 e at most, in perchlorates, where our DFT code's match a calculation with all the electrons."}, "notes": ["Sites are numbered by element in the order of the structure's list, and are given only where an element's atoms differ by 0.05 e or more.", "A Bader charge is not an oxidation state: in a salt it's usually smaller, and in an alloy it also counts how the atoms share the space.", "Our own script averages the atoms' charges, and gives any maximum of the density on a bond between two like atoms of a non-metal or metalloid to those atoms.", "Electrons between the atoms, as in an electride, count as an atom's unless the density has a maximum there.", "The values leave out spin–orbit coupling."], "caution": "The crystal's structure or ground state is in some doubt; see the notes after the results.", "values": {"mean_charges_e": {"Hf": 1.6, "Ni": -0.34, "Ga": 0.44}, "charges_of_unlike_sites_e": {"Ni1": -0.52, "Ni2": -0.14, "Ni3": -0.35}, "mean_basin_volumes_Å3": {"Hf": 11.8, "Ni": 11.9, "Ga": 11.1}}, "structure": {"cell": {"a": 3.653, "c": 7.083}, "sites": [["Hf", "1a", 0, 0, 0], ["Ni", "1c", 0.5, 0.5, 0], ["Ni", "1d", 0.5, 0.5, 0.5], ["Ni", "4i", 0, 0.5, 0.2634], ["Ga", "1b", 0, 0, 0.5]], "relaxed_in": "r²SCAN", "starting_structure": "a guess, made by putting other elements into another crystal's structure, and relaxing or resizing it with learned potentials"}, "ground_state": {"method": "r²SCAN", "program": "our DFT code", "energy_above_hull_meV_per_atom": 5, "magnetic_order": "ferromagnetic"}, "notes_on_the_results": {"notes": ["The remaining notes are on the crystal's structure and ground state.", "DFT often gives a metal weak moments that the real one lacks, so this one's may not be real."]}, "run_times": {"this_property": ["Our DFT code, r²SCAN single point with Bader charges (8 atoms, 968 k-points, spin-polarised): 89 s on 4 vCPUs (AMD EPYC)."]}}